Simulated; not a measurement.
{"series": "Local modes of Au_Si–C_Si in silicon, by charge", "what_changes": "the charge", "about": "These values are gathered from the members' own records, and the series may have further members that aren't given here. A pair of members is compared in the methods that have both. The methods disagree on it if two put it in opposite orders, each by more than any stated margin, and it's otherwise too close to tell if one is within that margin. Signs are counted likewise. A percentage is null where the mean size is within the margin. Agreement between methods doesn't show that they're right.", "quantities": [{"quantity": "the harmonic wavenumber of the highest local vibrational mode of the defect's light atoms and their neighbours, in cm⁻¹", "methods_and_checks": ["Plane-wave PAW DFT in VASP, by finite displacements, in cells of 64 to 224 sites. Each method relaxes the defect itself, on one fixed lattice. A mode counts as local only outside the host's phonon bands, so a defect with none may still vibrate faster than one whose mode lies in a gap between them. Another method's value is for the mode that is highest in r²SCAN, though it may not be that method's own highest. It's r²SCAN's value times their ratio, which may be from a smaller cell or fewer k-points. A small v is a vacancy. For modes of heavier atoms, r²SCAN passed a check against 45 measured lines in semiconductors, with none in an oxide. It found no mode for one. Its harmonic values of the rest were 2.0% off on average and 9% at worst, and its changes between defects in one host were 8% off, with the right sign in 269 of the 270 that were over 3%. HSE06 was about 2% off, and PBEsol and RPBE 3 to 4% too low."], "members": [{"member": "-1", "note": "In r²SCAN it lies 32% above the host's phonon bands. The light atom with the largest share is C (79%), which is nearest to Si at 1.92 Å and Si at 1.93 Å.", "r²SCAN": 686.0, "HSE06": 698.0, "PBEsol": 689.0, "RPBE": 683.0}, {"member": "0", "note": "In r²SCAN it lies 28% above the host's phonon bands. The light atom with the largest share is C (79%), which is nearest to Si at 1.94 Å and Si at 1.94 Å.", "r²SCAN": 665.0, "HSE06": 668.0, "PBEsol": 677.0, "RPBE": 669.0}, {"member": "+1", "note": "In r²SCAN it lies 27% above the host's phonon bands. The light atom with the largest share is C (78%), which is nearest to Si at 1.93 Å and Si at 1.96 Å.", "r²SCAN": 659.0, "HSE06": 665.0, "PBEsol": 664.0, "RPBE": 661.0}], "agreement": {"margin": 10.0, "all methods": {"on_each_member's_sign": {"agree": 3, "disagree": 0}, "on_each_pair's_order": {"agree": 2, "disagree": 0, "too_close_to_tell": 1}}, "HSE06 against r²SCAN": {"on_each_member's_sign": {"agree": 3, "disagree": 0}, "on_each_pair's_order": {"agree": 2, "disagree": 0, "too_close_to_tell": 1}, "mean_difference": 7.0, "mean_absolute_difference_as_percent_of_the_mean_size": 1.0, "mean_absolute_difference_in_changes_between_members_as_percent_of_their_mean_size": 33.3}, "PBEsol against r²SCAN": {"on_each_member's_sign": {"agree": 3, "disagree": 0}, "on_each_pair's_order": {"agree": 2, "disagree": 0, "too_close_to_tell": 1}, "mean_difference": 6.67, "mean_absolute_difference_as_percent_of_the_mean_size": 1.0, "mean_absolute_difference_in_changes_between_members_as_percent_of_their_mean_size": 33.3}, "RPBE against r²SCAN": {"on_each_member's_sign": {"agree": 3, "disagree": 0}, "on_each_pair's_order": {"agree": 2, "disagree": 0, "too_close_to_tell": 1}, "mean_difference": 1.0, "mean_absolute_difference_as_percent_of_the_mean_size": 0.4, "mean_absolute_difference_in_changes_between_members_as_percent_of_their_mean_size": 25.9}}}]}